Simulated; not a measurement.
{"formula": "Hf10Ge7", "space_group": "P-31m", "property": "orbital make-up of the electronic states", "method": {"name": "r²SCAN, with Löwdin's projections of the states", "program": "our DFT code", "known_error": "In our tests on 61 crystals, our DFT code and VASP agreed within 0.05 eV on a centre and 1 point on a share nine times in ten, but another choice of orbitals often changes a share by 10 to 60% of itself, and typically moves a centre by 0.1 eV, or by 0.3 for an early metal's d and 0.7 for a metal's p."}, "notes": ["Our DFT code projects the states on free atoms' orbitals, made orthogonal by Löwdin's method, and our own script averages over energy, so counts and shares are approximate.", "A shell's centre is the mean energy of the middle 80% of its filled states, over all its element's atoms, and its marks are the means around their 10% and 90% points. Its count includes its share of the bonds, so a formally empty shell has one too.", "Energies are from the Fermi level, and states are counted down to −17 eV. A shell may have gaps between its marks, so its centre is a mean and needn't be a level. Weight in a distant band can pull a mark far out, and the centre too.", "Densities of states are of both spins, and are converged to about 5%, except beside narrow peaks and in dips. Those at the Fermi level are averaged over about 0.1 eV, so beside a steep edge they take in its tail.", "The rest of the states lies in shells that aren't named, such as most elements' outer s, or in no orbital, as between the atoms. Most metals' empty p shells aren't projected on, so their neighbours' counts and shares take in part of that weight.", "These states are calculated without spin–orbit coupling, which would split Hf 5d."], "values": {"filled_shells": {"Hf 5d": {"electrons_per_atom": 3.1, "centre_eV": -2.14, "lower_mark_eV": -6.7, "upper_mark_eV": -0.3}, "Ge 4s": {"electrons_per_atom": 1.3, "centre_eV": -9.12, "lower_mark_eV": -10.4, "upper_mark_eV": -6.0}, "Ge 4p": {"electrons_per_atom": 3.0, "centre_eV": -3.06, "lower_mark_eV": -5.5, "upper_mark_eV": -1.3}}, "states_at_the_fermi_level_per_eV_per_atom": 0.43, "mean_states_per_eV_per_atom_in_ranges_from_the_fermi_level": {"−1.5 to 0 eV": 0.64, "−0.3 to 0 eV": 0.56, "0 to 0.3 eV": 0.39, "0 to 1.5 eV": 0.41}, "shares_at_the_fermi_level_percent": {"Hf 5d": 86, "Ge 4p": 9, "Ge 4s": 1, "the rest": 5}, "states_at_the_fermi_level_per_eV_per_atom_of_its_element": {"Hf 5d": 0.63, "Ge 4s": 0.006, "Ge 4p": 0.094}}, "structure": {"cell": {"a": 8.076, "c": 5.641}, "sites": [["Hf", "2c", "1/3", "2/3", 0], ["Hf", "2d", "1/3", "2/3", 0.5], ["Hf", "6k", 0.2632, 0, 0.2628], ["Ge", "1a", 0, 0, 0], ["Ge", "6k", 0.3901, 0, 0.7532]], "relaxed_in": "r²SCAN", "starting_structure": "a guess, made by putting other elements into a known structure and scaling its cell"}, "ground_state": {"method": "r²SCAN", "program": "our DFT code", "energy_above_hull_meV_per_atom": 26, "magnetic_order": "none"}, "notes_on_the_results": {"notes": ["Within 1.5 eV of the Fermi level the density of states, per eV and atom and averaged over about 0.1 eV, is highest (0.87) at −0.40 eV. Within 1.5 eV of the Fermi level it is lowest (0.36) at +0.65 eV."]}, "run_times": {"this_property": ["Our DFT code, r²SCAN single point with density of states (17 atoms, 175 k-points, 1,200-point k-mesh for the density of states): 74 s on 16 vCPUs (AMD EPYC)."]}}